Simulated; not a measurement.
{"series": "Adsorption of compounds of B on fluorinated monoclinic HfO₂(-111), with 18.3 F per nm²", "what_changes": "the ligands", "about": "These values are gathered from the members' own records, and the series may have further members that aren't given here. A pair of members is compared in the methods that have both. The methods disagree on it if two put it in opposite orders, each by more than any stated margin, and it's otherwise too close to tell if one is within that margin. Signs are counted likewise. A percentage is null where the mean size is within the margin. Agreement between methods doesn't show that they're right.", "quantities": [{"quantity": "adsorption energy, in eV", "methods_and_checks": ["Plane-wave PAW DFT, with one adsorbate in a periodic slab's cell. A learned potential proposed the poses, r²SCAN+rVV10 relaxed the best, and the other functionals took its lowest structure, which they relaxed again on metals and left as it was elsewhere, so another form may be lower in them. Each value is for the lowest structure found in which the adsorbate stays whole, counted from the clean slab and the free adsorbate, and is negative for binding. A member that reacted in every start, or in effect in its lowest structure, is missing. Reactions weren't searched for and no barrier was calculated, so a member with no remark on a lower product may be only metastable too. Members can also differ in their cell, as each one's coverage shows, and unlike surfaces in their slab's thickness and in how fully they're ended."], "members": [{"member": "BH3", "note": "0.8 per nm²; H bonded to the surface's Hf at 2.04 Å; counted from a metastable form of the clean slab; counted from the monomer, though its vapour can be largely dimers; its class is unchecked against measurements", "r²SCAN+rVV10": -0.82, "rev-vdW-DF2": -0.67, "RPBE-D3": -0.48, "HSE06-D3": -0.82, "ωB97M-V": -0.76}, {"member": "BF3", "note": "0.8 per nm²; F bonded to the surface's Hf at 2.20 Å, with 1 Hf–F bond of the slab opened; counted from a metastable form of the clean slab; its class is unchecked against measurements", "r²SCAN+rVV10": -0.67, "rev-vdW-DF2": -0.35, "RPBE-D3": 0.0, "HSE06-D3": -0.53, "ωB97M-V": -0.63}, {"member": "BCl3", "note": "0.8 per nm²; no bond to the surface; counted from a metastable form of the clean slab; its class is unchecked against measurements", "r²SCAN+rVV10": -0.44, "rev-vdW-DF2": -0.32, "RPBE-D3": -0.29, "HSE06-D3": -0.51, "ωB97M-V": -0.48}, {"member": "BMe3", "note": "0.8 per nm²; no bond to the surface; counted from a metastable form of the clean slab; its class is unchecked against measurements", "r²SCAN+rVV10": -0.43, "rev-vdW-DF2": -0.32, "RPBE-D3": -0.33, "HSE06-D3": -0.47, "ωB97M-V": -0.46}], "agreement": {"margin": 0.05, "all methods": {"on_each_member's_sign": {"agree": 3, "disagree": 0, "too_close_to_tell": 1}, "on_each_pair's_order": {"agree": 3, "disagree": 2, "too_close_to_tell": 1}}, "rev-vdW-DF2 against r²SCAN+rVV10": {"on_each_member's_sign": {"agree": 4, "disagree": 0}, "on_each_pair's_order": {"agree": 3, "disagree": 0, "too_close_to_tell": 3}, "mean_difference": 0.175, "mean_absolute_difference_as_percent_of_the_mean_size": 29.7, "mean_absolute_difference_in_changes_between_members_as_percent_of_their_mean_size": 47.1}, "RPBE-D3 against r²SCAN+rVV10": {"on_each_member's_sign": {"agree": 3, "disagree": 0, "too_close_to_tell": 1}, "on_each_pair's_order": {"agree": 3, "disagree": 2, "too_close_to_tell": 1}, "mean_difference": 0.315, "mean_absolute_difference_as_percent_of_the_mean_size": 53.4, "mean_absolute_difference_in_changes_between_members_as_percent_of_their_mean_size": 135.7}, "HSE06-D3 against r²SCAN+rVV10": {"on_each_member's_sign": {"agree": 4, "disagree": 0}, "on_each_pair's_order": {"agree": 4, "disagree": 0, "too_close_to_tell": 2}, "mean_difference": 0.0075, "mean_absolute_difference_as_percent_of_the_mean_size": 10.6, "mean_absolute_difference_in_changes_between_members_as_percent_of_their_mean_size": 47.9}, "ωB97M-V against r²SCAN+rVV10": {"on_each_member's_sign": {"agree": 4, "disagree": 0}, "on_each_pair's_order": {"agree": 5, "disagree": 0, "too_close_to_tell": 1}, "mean_difference": 0.0075, "mean_absolute_difference_as_percent_of_the_mean_size": 7.2, "mean_absolute_difference_in_changes_between_members_as_percent_of_their_mean_size": 26.4}}}]}